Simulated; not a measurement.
{"formula": "Ca4BiO(PO4)3", "space_group": "P2_1/m", "property": "band gap", "method": {"name": "HSE06, without phonons or spin–orbit coupling, but for the values that name the coupling", "program": "dft", "known_error": "In our tests on 56 compounds of Tl, Pb or Bi, HSE06 without spin–orbit coupling missed the measured gap by 0.5 eV on average, and was usually too wide."}, "notes": ["HSE06's band edges were sought on its k-mesh, at points where the ground state's bands lie at or near their edges, and where its own levels pointed to a narrower gap. So a place that symmetry doesn't fix is usually taken from those bands, and is only rough.", "The change that spin–orbit coupling makes to the gap is from HSE06 made self-consistent with it.", "HSE06's band edges weren't searched for again with the coupling, so its gap with that may really be narrower.", "In our tests on 16 gaps under 4 eV, HSE06 with the coupling was 0.2 eV narrower than measured on average, and it can be 1 eV narrower in an ionic crystal.", "Coordinates of k are in the reciprocal axes of the conventional cell."], "caution": "The crystal's structure or ground state is in some doubt; see the notes after the results.", "structure": {"cell": {"a": 9.425, "b": 6.919, "c": 9.451, "beta": 119.77}, "sites": [["Ca", "2e", 0.0004, 0.25, 0.2648], ["Ca", "2e", 0.7553, 0.25, 0.503], ["Ca", "4f", 0.3374, 0.5022, 0.1692], ["Bi", "2e", 0.2165, 0.25, 0.7171], ["P", "2e", 0.0293, 0.25, 0.9032], ["P", "2e", 0.3732, 0.25, 0.4671], ["P", "2e", 0.5987, 0.25, 0.1303], ["O", "2e", 0.122, 0.25, 0.0903], ["O", "2e", 0.4102, 0.25, 0.0406], ["O", "2e", 0.4642, 0.25, 0.3691], ["O", "2e", 0.4966, 0.25, 0.6507], ["O", "2e", 0.6673, 0.25, 0.0132], ["O", "2e", 0.8442, 0.25, 0.8318], ["O", "2e", 0.9963, 0.25, 0.5033], ["O", "4f", 0.0856, 0.0719, 0.843], ["O", "4f", 0.2616, 0.0706, 0.4164], ["O", "4f", 0.3426, 0.5718, 0.7563]], "relaxed_in": "r²SCAN", "starting_structure": "a guess, made by putting other elements into another crystal's structure, and relaxing or resizing it with learned potentials"}, "values": {"band_gap_eV": 5.31, "gap_type": "indirect", "valence_top_at": "near k = (0, 0.4, 0.5)", "conduction_bottom_at": "zone-boundary point k = (0.5, 0, −0.5)", "least_direct_gap_eV": 5.55, "least_direct_gap_at": "near k = (0, 0.4, 0.5)", "band_gap_with_spin_orbit_eV": 4.71, "gap_type_with_spin_orbit": "direct, or nearly so", "least_direct_gap_with_spin_orbit_eV": 4.71}, "ground_state": {"method": "r²SCAN", "program": "dft", "energy_above_hull_meV_per_atom": 1, "band_gap_eV": 4.52, "band_gap_with_spin_orbit_eV": 3.91, "magnetic_order": "none"}, "notes_on_the_results": {"notes": ["The remaining notes are on the crystal's structure and ground state.", "The ground state's band edges weren't searched for again with spin–orbit coupling, so its gap with that may be too wide."]}, "run_times": {"this_property": ["HSE06 single point with band energies, 2 runs (42 atoms): 25 s (9 k-points, bands at 2 k-points) and 37 s (12 k-points, bands at 5 k-points) on 16 vCPUs (AMD EPYC).", "HSE06+SOC single point with band energies (42 atoms, 9 k-points, bands at 2 k-points): 1.7 min on 32 vCPUs (AMD EPYC).", "Together these used 71 vCPU-minutes."]}}